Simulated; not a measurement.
{"material": "amorphous Al₆₆Ta₁₄Si₁₃Sc₇ oxide", "family": "silicate, aluminate and oxynitride glasses", "design": {"Al": 66, "Mg": 0, "Sr": 0, "La": 0, "Y": 0, "Sc": 7, "Ta": 14, "Ti": 0, "nitrogen": 0}, "nominal_atomic_percent": {"Al": 24.4, "Ta": 5.18, "Si": 4.81, "Sc": 2.59, "O": 63.03}, "method": "One small cell of this glass, which a learned potential quenched from the melt. r²SCAN in the DFT code relaxed the atoms without spin, in a cell whose volume the potential had set, and HSE06 was run on the result. A gap lies between a cell's highest filled and lowest empty levels at Γ, so tail and defect states count. The formation energy is from the elements' crystals and O₂ and N₂ molecules, with no correction. The quench is many orders of magnitude faster than any real melt's, and the glass has no hydrogen or pores, so a deposited film may be denser or lighter. This composition may crystallise or unmix when it is really melted.", "check_against_measurements": "None of these values has been checked against measurements.", "atoms_in_the_cell": {"Al": 20, "O": 51, "Sc": 2, "Si": 4, "Ta": 4}, "shows_crystalline_order": false, "formation_energy_ev_per_atom": -3.124, "r2scan_gap_ev": 4.08, "hse06_gap_ev": 5.274, "relaxation": {"converged": true, "steps": 8, "energy_change_ev": -0.115, "largest_force_left_ev_per_angstrom": 0.033}, "structure_from_the_learned_potential": {"cubic_cell_side_angstrom": 10.042, "positions_angstrom": {"Al": [[1.784, 2.474, 9.683], [2.506, 7.535, 7.959], [7.832, 5.151, 6.283], [8.508, 5.158, 1.474], [7.923, 9.811, 1.98], [5.638, 4.819, 2.737], [0.171, 7.697, 1.582], [3.096, 7.373, 2.611], [5.911, 9.247, 9.246], [5.937, 7.372, 1.546], [4.835, 7.15, 4.768], [3.047, 3.065, 5.135], [4.608, 3.189, 8.115], [2.564, 9.264, 5.328], [0.297, 3.839, 4.331], [9.704, 0.017, 9.617], [9.955, 8.927, 6.874], [8.158, 2.854, 3.147], [5.789, 2.755, 5.171], [4.244, 2.182, 2.289]], "O": [[3.25, 7.94, 4.335], [4.683, 5.825, 5.86], [1.761, 8.429, 1.972], [4.073, 4.056, 2.202], [6.761, 6.268, 7.389], [4.258, 7.429, 7.814], [6.856, 0.098, 0.441], [9.342, 8.706, 8.487], [0.618, 3.296, 8.63], [9.346, 9.204, 1.088], [6.487, 7.665, 9.863], [1.963, 8.175, 9.469], [1.992, 3.844, 3.706], [1.787, 5.951, 7.628], [6.387, 1.079, 5.517], [7.336, 6.065, 4.748], [6.538, 3.507, 3.624], [6.183, 2.355, 8.549], [1.661, 8.595, 6.733], [9.023, 7.904, 5.85], [6.793, 5.716, 1.733], [3.291, 2.511, 8.915], [8.022, 3.761, 0.499], [9.438, 7.162, 3.096], [4.031, 9.945, 5.991], [4.264, 9.753, 9.391], [9.351, 0.502, 6.295], [1.764, 3.428, 1.115], [8.608, 1.308, 9.015], [8.976, 5.396, 7.814], [7.216, 3.431, 6.222], [1.284, 0.726, 9.866], [4.891, 6.404, 3.157], [9.33, 6.442, 0.571], [9.564, 4.775, 5.594], [4.401, 3.092, 6.32], [4.249, 8.104, 1.448], [1.515, 3.354, 5.97], [2.181, 5.942, 2.149], [5.638, 2.352, 1.286], [4.818, 4.881, 8.437], [8.719, 9.776, 3.808], [6.379, 9.703, 7.558], [9.459, 2.215, 4.287], [4.244, 2.288, 4.063], [6.032, 8.441, 5.17], [1.288, 0.241, 4.633], [9.216, 4.255, 2.87], [3.225, 0.894, 1.767], [6.985, 8.393, 2.599], [8.086, 1.551, 2.016]], "Sc": [[8.196, 6.966, 8.891], [7.634, 1.595, 7.201]], "Si": [[2.441, 4.378, 2.179], [5.617, 9.765, 6.083], [9.769, 0.638, 4.69], [5.112, 6.084, 7.429]], "Ta": [[8.085, 7.698, 4.248], [0.623, 4.567, 7.303], [2.87, 9.498, 0.543], [7.133, 2.141, 0.205]]}}, "structure_relaxed_by_dft": {"cubic_cell_side_angstrom": 10.042, "positions_angstrom": {"Al": [[1.797, 2.475, 9.703], [2.5, 7.532, 7.973], [7.838, 5.148, 6.303], [8.549, 5.168, 1.494], [7.909, 9.823, 1.982], [5.654, 4.818, 2.72], [0.168, 7.714, 1.56], [3.063, 7.405, 2.607], [5.915, 9.26, 9.264], [5.918, 7.38, 1.557], [4.824, 7.146, 4.753], [3.051, 3.062, 5.142], [4.6, 3.179, 8.131], [2.557, 9.261, 5.333], [0.334, 3.81, 4.388], [9.701, 0.009, 9.595], [9.942, 8.904, 6.852], [8.178, 2.871, 3.147], [5.772, 2.752, 5.179], [4.253, 2.205, 2.267]], "O": [[3.247, 7.942, 4.334], [4.711, 5.802, 5.827], [1.738, 8.462, 1.989], [4.071, 4.074, 2.183], [6.757, 6.288, 7.384], [4.241, 7.417, 7.766], [6.82, 0.131, 0.473], [9.32, 8.689, 8.464], [0.645, 3.294, 8.627], [9.317, 9.205, 1.066], [6.488, 7.672, 9.872], [1.942, 8.187, 9.473], [2.014, 3.841, 3.703], [1.804, 5.927, 7.65], [6.375, 1.072, 5.523], [7.358, 6.054, 4.744], [6.548, 3.519, 3.643], [6.196, 2.348, 8.557], [1.651, 8.578, 6.727], [9.045, 7.88, 5.8], [6.822, 5.72, 1.736], [3.327, 2.492, 8.988], [8.068, 3.758, 0.528], [9.43, 7.125, 3.062], [4.019, 9.946, 6.007], [4.251, 9.725, 9.409], [9.35, 0.484, 6.288], [1.737, 3.456, 1.12], [8.599, 1.301, 9.022], [8.973, 5.383, 7.825], [7.183, 3.427, 6.242], [1.278, 0.726, 9.862], [4.919, 6.423, 3.127], [9.334, 6.452, 0.55], [9.546, 4.741, 5.615], [4.387, 3.063, 6.334], [4.226, 8.128, 1.452], [1.505, 3.354, 5.954], [2.181, 5.955, 2.158], [5.66, 2.423, 1.28], [4.801, 4.876, 8.4], [8.744, 9.758, 3.793], [6.364, 9.708, 7.562], [9.458, 2.205, 4.295], [4.258, 2.296, 4.055], [6.022, 8.428, 5.181], [1.299, 0.247, 4.623], [9.247, 4.261, 2.9], [3.242, 0.927, 1.728], [6.987, 8.396, 2.6], [8.077, 1.562, 2.023]], "Sc": [[8.18, 6.956, 8.886], [7.612, 1.589, 7.209]], "Si": [[2.441, 4.39, 2.181], [5.607, 9.752, 6.082], [9.772, 0.624, 4.686], [5.107, 6.079, 7.401]], "Ta": [[8.087, 7.671, 4.215], [0.629, 4.567, 7.324], [2.86, 9.505, 0.54], [7.147, 2.154, 0.213]]}}, "run_times": ["a learned potential's quench at 7 K/ps in LAMMPS, 4 melts to a run, 4 runs (397 to 398 atoms): 3,695 to 3,831 s each on 4 vCPUs (AMD EPYC).", "a learned potential's quench of 6 small cells in LAMMPS (81 atoms): 283 s on 4 vCPUs (AMD EPYC).", "r²SCAN relaxation, 6 runs (79 to 81 atoms): 31 to 58 s each on 16 vCPUs (Intel Xeon).", "r²SCAN single point, 6 runs (79 to 81 atoms): 10 to 15 s each on 16 vCPUs (Intel Xeon).", "HSE06 single point, 6 runs (79 to 81 atoms): 21 to 57 s each on 16 vCPUs (Intel Xeon)."]}